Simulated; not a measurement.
{"formula": "Sr3In2", "space_group": "C2/c", "property": "orbital make-up of the electronic states", "method": {"name": "r²SCAN, with Löwdin's projections of the states", "program": "our DFT code", "known_error": "In our tests on 61 crystals, our DFT code and VASP agreed within 0.05 eV on a centre and 1 point on a share nine times in ten, but another choice of orbitals often changes a share by 10 to 60% of itself, and typically moves a centre by 0.1 eV, or by 0.3 for an early metal's d and 0.7 for a metal's p."}, "notes": ["Our DFT code projects the states on free atoms' orbitals, made orthogonal by Löwdin's method, and our own script averages over energy, so counts and shares are approximate.", "A shell's centre is the mean energy of the middle 80% of its filled states, over all its element's atoms, and its marks are the means around their 10% and 90% points. Its count includes its share of the bonds, so a formally empty shell has one too.", "Energies are from the Fermi level, and states are counted down to −17 eV. A shell may have gaps between its marks, so its centre is a mean and needn't be a level. Weight in a distant band can pull a mark far out, and the centre too.", "Densities of states are of both spins, and are converged to about 5%, except beside narrow peaks and in dips. Those at the Fermi level are averaged over about 0.1 eV, so beside a steep edge they take in its tail.", "The rest of the states lies in shells that aren't named, such as most elements' outer s, or in no orbital, as between the atoms. Most metals' empty p shells aren't projected on, so their neighbours' counts and shares take in part of that weight.", "The empty d shell of Sr is projected on for the shares, and not for the counts.", "The d shell of Sr is wide enough to take in part of the neighbours' states, so its weight at the Fermi level can be too high.", "These states are calculated without spin–orbit coupling, which would split In 5p."], "structure": {"cell": {"a": 9.345, "b": 9.085, "c": 9.253, "beta": 109.53}, "sites": [["Sr", "4e", 0, 0.1768, 0.25], ["Sr", "8f", 0.2037, 0.4563, 0.9712], ["In", "8f", 0.0975, 0.2107, 0.6554]], "relaxed_in": "r²SCAN", "starting_structure": "a guess, made by putting other elements into another crystal's structure, and relaxing or resizing it with learned potentials"}, "values": {"filled_shells": {"In 5s": {"electrons_per_atom": 1.5, "centre_eV": -5.11, "lower_mark_eV": -6.3, "upper_mark_eV": -2.8}, "In 5p": {"electrons_per_atom": 3.2, "centre_eV": -1.09, "lower_mark_eV": -3.2, "upper_mark_eV": -0.2}}, "states_at_the_fermi_level_per_eV_per_atom": 0.67, "mean_states_per_eV_per_atom_in_ranges_from_the_fermi_level": {"−1.5 to 0 eV": 0.78, "−0.3 to 0 eV": 0.71, "0 to 0.3 eV": 0.49, "0 to 1.5 eV": 0.65}, "shares_at_the_fermi_level_percent": {"In 5p": 47, "Sr 4d": 44, "In 5s": 1, "the rest": 7}, "states_at_the_fermi_level_per_eV_per_atom_of_its_element": {"Sr 4d": 0.5, "In 5s": 0.023, "In 5p": 0.8}}, "ground_state": {"method": "r²SCAN", "program": "our DFT code", "energy_above_hull_meV_per_atom": 0, "magnetic_order": "none"}, "notes_on_the_results": {"notes": ["Within 1.5 eV of the Fermi level the density of states, per eV and atom and averaged over about 0.1 eV, is highest (1.11) at −0.40 eV. It stays above half of that from −1.38 to +0.08 eV. Within 1.5 eV of the Fermi level it is lowest (0.41) at +0.25 eV."]}, "run_times": {"this_property": ["Our DFT code, r²SCAN single point with density of states, 2 runs (10 atoms, 144 k-points, 968-point k-mesh for the density of states): 46 to 49 s each on 16 vCPUs (AMD EPYC).", "Of these, the runs added for the analysis of the shells (methods run: r²SCAN) used 13 vCPU-minutes.", "Of these, the runs added for the analysis of the Fermi level (methods run: r²SCAN) used 12 vCPU-minutes.", "A calculation may also rest on runs that weren't added for it."]}}